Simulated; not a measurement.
{"series": "Diffusion of the Al interstitial along grain boundaries of RhAl (CsCl type)", "what_changes": "the boundary", "about": "These values are gathered from the members' own records, and the series may have further members that aren't given here. A pair of members is compared in the methods that have both. The methods disagree on it if two put it in opposite orders, each by more than any stated margin, and it's otherwise too close to tell if one is within that margin. Signs are counted likewise. A percentage is null where the mean size is within the margin. Agreement between methods doesn't show that they're right.", "quantities": [{"quantity": "migration barrier in the easiest direction, in eV", "methods_and_checks": ["r²SCAN forms and saddles in the DFT code, from a learned potential's search, with the other methods as single points on those structures, scaled to their own lattices. They're at 0 K, with one defect in a small periodic cell. Each migration barrier counts from the lowest state in its own cell, so a boundary that binds the mover can have a higher one than the crystal and still carry more. A migration barrier leaves out the cost of forming the defect. Antisites weren't sought beside a guest, while one of the host's own defects stands for any small group that was found with that atom less or more. Too few measurements could be compared to pass or fail our migration barriers in conducting compounds. The mean error of r²SCAN was 1.56 eV for 3 loosely measured activation energies of guests in films of TiN (205% of their size, with all of ours too high). Such measurements disagree widely, and a film may have open gaps between its grains."], "members": [{"member": "Σ3 (112)[1-10] symmetric tilt boundary", "r²SCAN": 0.46, "PBEsol": 0.54, "RPBE": 0.45}, {"member": "Σ5 (310)[001] symmetric tilt boundary", "r²SCAN": 1.28, "PBEsol": 1.29, "RPBE": 1.15}, {"member": "Σ3 (111)[1-10] symmetric tilt boundary", "note": "For the Al interstitial, at the boundary: at its highest point in either direction the two sides have sheared by 0.6 Å, which one defect couldn't do to a wide boundary, so that barrier may depend on the cell's width.", "r²SCAN": 1.23, "PBEsol": 1.11, "RPBE": 0.97}], "agreement": {"margin": 0.05, "all methods": {"on_each_member's_sign": {"agree": 3, "disagree": 0}, "on_each_pair's_order": {"agree": 2, "disagree": 0, "too_close_to_tell": 1}}, "PBEsol against r²SCAN": {"on_each_member's_sign": {"agree": 3, "disagree": 0}, "on_each_pair's_order": {"agree": 2, "disagree": 0, "too_close_to_tell": 1}, "mean_difference": -0.01, "mean_absolute_difference_as_percent_of_the_mean_size": 7.1, "mean_absolute_difference_in_changes_between_members_as_percent_of_their_mean_size": 24.4}, "RPBE against r²SCAN": {"on_each_member's_sign": {"agree": 3, "disagree": 0}, "on_each_pair's_order": {"agree": 2, "disagree": 0, "too_close_to_tell": 1}, "mean_difference": -0.133, "mean_absolute_difference_as_percent_of_the_mean_size": 13.5, "mean_absolute_difference_in_changes_between_members_as_percent_of_their_mean_size": 30.5}}}, {"quantity": "segregation energy of the lowest state, in eV (negative where it's bound)", "methods_and_checks": ["r²SCAN forms and saddles in the DFT code, from a learned potential's search, with the other methods as single points on those structures, scaled to their own lattices. They're at 0 K, with one defect in a small periodic cell. Each migration barrier counts from the lowest state in its own cell, so a boundary that binds the mover can have a higher one than the crystal and still carry more. A migration barrier leaves out the cost of forming the defect. Antisites weren't sought beside a guest, while one of the host's own defects stands for any small group that was found with that atom less or more. Too few measurements could be compared to pass or fail our migration barriers in conducting compounds. The mean error of r²SCAN was 1.56 eV for 3 loosely measured activation energies of guests in films of TiN (205% of their size, with all of ours too high). Such measurements disagree widely, and a film may have open gaps between its grains. The perfect crystal's energy, from which a segregation energy counts, is corrected to a cell of 432 sites, by r²SCAN's change there, in every method. "], "members": [{"member": "Σ3 (112)[1-10] symmetric tilt boundary", "r²SCAN": -2.78, "PBEsol": -2.67, "RPBE": -2.46}, {"member": "Σ5 (310)[001] symmetric tilt boundary", "r²SCAN": -7.18, "PBEsol": -6.98, "RPBE": -6.4}, {"member": "Σ3 (111)[1-10] symmetric tilt boundary", "note": "For the Al interstitial, at the boundary: at its highest point in either direction the two sides have sheared by 0.6 Å, which one defect couldn't do to a wide boundary, so that barrier may depend on the cell's width.", "r²SCAN": -6.44, "PBEsol": -6.32, "RPBE": -5.76}], "agreement": {"margin": 0.05, "all methods": {"on_each_member's_sign": {"agree": 3, "disagree": 0}, "on_each_pair's_order": {"agree": 3, "disagree": 0}}, "PBEsol against r²SCAN": {"on_each_member's_sign": {"agree": 3, "disagree": 0}, "on_each_pair's_order": {"agree": 3, "disagree": 0}, "mean_difference": 0.143, "mean_absolute_difference_as_percent_of_the_mean_size": 2.6, "mean_absolute_difference_in_changes_between_members_as_percent_of_their_mean_size": 2.0}, "RPBE against r²SCAN": {"on_each_member's_sign": {"agree": 3, "disagree": 0}, "on_each_pair's_order": {"agree": 3, "disagree": 0}, "mean_difference": 0.593, "mean_absolute_difference_as_percent_of_the_mean_size": 10.9, "mean_absolute_difference_in_changes_between_members_as_percent_of_their_mean_size": 10.5}}}, {"quantity": "migration barrier in the easiest direction less the perfect crystal's, in eV", "methods_and_checks": ["r²SCAN forms and saddles in the DFT code, from a learned potential's search, with the other methods as single points on those structures, scaled to their own lattices. They're at 0 K, with one defect in a small periodic cell. Each migration barrier counts from the lowest state in its own cell, so a boundary that binds the mover can have a higher one than the crystal and still carry more. A migration barrier leaves out the cost of forming the defect. Antisites weren't sought beside a guest, while one of the host's own defects stands for any small group that was found with that atom less or more. Too few measurements could be compared to pass or fail our migration barriers in conducting compounds. The mean error of r²SCAN was 1.56 eV for 3 loosely measured activation energies of guests in films of TiN (205% of their size, with all of ours too high). Such measurements disagree widely, and a film may have open gaps between its grains."], "members": [{"member": "Σ3 (112)[1-10] symmetric tilt boundary", "r²SCAN": 0.27, "PBEsol": 0.35, "RPBE": 0.27}, {"member": "Σ5 (310)[001] symmetric tilt boundary", "r²SCAN": 1.09, "PBEsol": 1.09, "RPBE": 0.97}, {"member": "Σ3 (111)[1-10] symmetric tilt boundary", "note": "For the Al interstitial, at the boundary: at its highest point in either direction the two sides have sheared by 0.6 Å, which one defect couldn't do to a wide boundary, so that barrier may depend on the cell's width.", "r²SCAN": 1.04, "PBEsol": 0.92, "RPBE": 0.79}], "agreement": {"margin": 0.05, "all methods": {"on_each_member's_sign": {"agree": 3, "disagree": 0}, "on_each_pair's_order": {"agree": 2, "disagree": 0, "too_close_to_tell": 1}}, "PBEsol against r²SCAN": {"on_each_member's_sign": {"agree": 3, "disagree": 0}, "on_each_pair's_order": {"agree": 2, "disagree": 0, "too_close_to_tell": 1}, "mean_difference": -0.0133, "mean_absolute_difference_as_percent_of_the_mean_size": 8.3, "mean_absolute_difference_in_changes_between_members_as_percent_of_their_mean_size": 24.4}, "RPBE against r²SCAN": {"on_each_member's_sign": {"agree": 3, "disagree": 0}, "on_each_pair's_order": {"agree": 2, "disagree": 0, "too_close_to_tell": 1}, "mean_difference": -0.123, "mean_absolute_difference_as_percent_of_the_mean_size": 15.4, "mean_absolute_difference_in_changes_between_members_as_percent_of_their_mean_size": 30.5}}}, {"quantity": "activation energy of that mover's dilute flux in the easiest direction less the perfect crystal's, in eV (with the segregation energy counted)", "methods_and_checks": ["r²SCAN forms and saddles in the DFT code, from a learned potential's search, with the other methods as single points on those structures, scaled to their own lattices. They're at 0 K, with one defect in a small periodic cell. Each migration barrier counts from the lowest state in its own cell, so a boundary that binds the mover can have a higher one than the crystal and still carry more. A migration barrier leaves out the cost of forming the defect. Antisites weren't sought beside a guest, while one of the host's own defects stands for any small group that was found with that atom less or more. Too few measurements could be compared to pass or fail our migration barriers in conducting compounds. The mean error of r²SCAN was 1.56 eV for 3 loosely measured activation energies of guests in films of TiN (205% of their size, with all of ours too high). Such measurements disagree widely, and a film may have open gaps between its grains. The perfect crystal's energy, from which a segregation energy counts, is corrected to a cell of 432 sites, by r²SCAN's change there, in every method. "], "members": [{"member": "Σ3 (112)[1-10] symmetric tilt boundary", "r²SCAN": -2.52, "PBEsol": -2.32, "RPBE": -2.19}, {"member": "Σ5 (310)[001] symmetric tilt boundary", "r²SCAN": -6.09, "PBEsol": -5.89, "RPBE": -5.43}, {"member": "Σ3 (111)[1-10] symmetric tilt boundary", "note": "For the Al interstitial, at the boundary: at its highest point in either direction the two sides have sheared by 0.6 Å, which one defect couldn't do to a wide boundary, so that barrier may depend on the cell's width.", "r²SCAN": -5.4, "PBEsol": -5.4, "RPBE": -4.97}], "agreement": {"margin": 0.05, "all methods": {"on_each_member's_sign": {"agree": 3, "disagree": 0}, "on_each_pair's_order": {"agree": 3, "disagree": 0}}, "PBEsol against r²SCAN": {"on_each_member's_sign": {"agree": 3, "disagree": 0}, "on_each_pair's_order": {"agree": 3, "disagree": 0}, "mean_difference": 0.133, "mean_absolute_difference_as_percent_of_the_mean_size": 2.9, "mean_absolute_difference_in_changes_between_members_as_percent_of_their_mean_size": 5.6}, "RPBE against r²SCAN": {"on_each_member's_sign": {"agree": 3, "disagree": 0}, "on_each_pair's_order": {"agree": 3, "disagree": 0}, "mean_difference": 0.473, "mean_absolute_difference_as_percent_of_the_mean_size": 10.1, "mean_absolute_difference_in_changes_between_members_as_percent_of_their_mean_size": 9.2}}}]}